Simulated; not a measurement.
{"series": "Interstitial N at the 1/2⟨111⟩ edge dislocation in bcc elements", "what_changes": "the host", "about": "These values are gathered from the members' own records, and the series may have further members that aren't given here. A pair of members is compared in the methods that have both. The methods disagree on it if two put it in opposite orders, each by more than any stated margin, and it's otherwise too close to tell if one is within that margin. Signs are counted likewise. A percentage is null where the mean size is within the margin. Agreement between methods doesn't show that they're right.", "quantities": [{"quantity": "the binding energy at the best place found, in eV (positive for attraction)", "methods_and_checks": ["Plane-wave PAW DFT, on periodic arrays of dislocations 1 to 4 nm apart. PBEsol relaxed the structures, or RPBE those of Fe, Co and Ni, and the other methods are single points. This kind of calculation narrowly missed its check against measurements. r²SCAN gave 9 of 13 bindings within a factor of 1.5 (median error 18%), while H in Al, N in Fe, O in Ta and Ag in Al were 36 to 70% too weak. Differences between like cases had 13 of 16 signs right, but a median error of 53%, where 50% was allowed. That covers only the hosts Al, Fe, Ni, Cu, Ag, Ta and W."], "members": [{"member": "Fe", "note": "Its record lists doubts.", "RPBE": 0.56, "r²SCAN": 0.46}, {"member": "Nb", "PBEsol": 0.29, "r²SCAN": 0.22, "RPBE": 0.27}, {"member": "Mo", "PBEsol": 1.62, "r²SCAN": 1.65, "RPBE": 1.51}, {"member": "Ta", "PBEsol": 0.36, "r²SCAN": 0.28, "RPBE": 0.3}, {"member": "W", "PBEsol": 2.15, "r²SCAN": 2.23, "RPBE": 2.1}], "agreement": {"margin": 0.03, "r²SCAN against RPBE": {"on_each_member's_sign": {"agree": 5, "disagree": 0}, "on_each_pair's_order": {"agree": 9, "disagree": 0, "too_close_to_tell": 1}, "mean_difference": 0.02, "mean_absolute_difference_as_percent_of_the_mean_size": 9.3, "mean_absolute_difference_in_changes_between_members_as_percent_of_their_mean_size": 13.6}, "PBEsol against RPBE": {"on_each_member's_sign": {"agree": 4, "disagree": 0}, "on_each_pair's_order": {"agree": 5, "disagree": 0, "too_close_to_tell": 1}, "mean_difference": 0.06, "mean_absolute_difference_as_percent_of_the_mean_size": 5.7, "mean_absolute_difference_in_changes_between_members_as_percent_of_their_mean_size": 4.2}}}]}